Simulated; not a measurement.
{"series": "Ordered monolayers: R = octyl; hydroxylated rutile SnO₂(110), with 4.7 terminal OH and 4.7 bridging OH per nm²; 3.11 molecules per nm²", "what_changes": "the head", "about": "These values are gathered from the members' own records, and the series may have further members that aren't given here. A pair of members is compared in the methods that have both. The methods disagree on it if two put it in opposite orders, each by more than any stated margin, and it's otherwise too close to tell if one is within that margin. Signs are counted likewise. A percentage is null where the mean size is within the margin. Agreement between methods doesn't show that they're right.", "quantities": [{"quantity": "the energy of the equation, per molecule, in eV", "methods_and_checks": ["Plane-wave PAW DFT in VASP 6.6.1, at 0 K with no vibrations. rev-vdW-DF2 relaxed the structures, and r²SCAN+rVV10, optB88-vdW and BEEF-vdW are single points on those. These calculations missed our marks against measured monolayers, as their changes of work function are off by 69 to 87%, mostly too negative, and their energies are unchecked. A second, harder search of 55 random layers found a packing over 0.1 eV lower for 3 of them, by up to 0.3 eV (16%). It moved their changes of work function, which depend strongly on the packing, by about 0.14 eV (12%) on average, and by up to 1.6 eV."], "members": [{"member": "O–H* + R–Si(OH)₃ → O–Si(OH)₂R* + H₂O", "rev-vdW-DF2": -1.01, "r²SCAN+rVV10": -1.11, "optB88-vdW": -1.4, "BEEF-vdW": -0.63}, {"member": "O–H* + R–SiMe₂(NMe₂) → O–SiMe₂R* + HNMe₂", "note": "This layer is overcrowded: in rev-vdW-DF2 that of 2.33 per nm², at -1.14 eV a molecule, is lower even per area.", "rev-vdW-DF2": -0.66, "r²SCAN+rVV10": -0.79, "optB88-vdW": -1.0, "BEEF-vdW": -0.38}], "agreement": {"margin": 0.1, "all methods": {"on_each_member's_sign": {"agree": 2, "disagree": 0}, "on_each_pair's_order": {"agree": 1, "disagree": 0}}, "r²SCAN+rVV10 against rev-vdW-DF2": {"on_each_member's_sign": {"agree": 2, "disagree": 0}, "on_each_pair's_order": {"agree": 1, "disagree": 0}, "mean_difference": -0.115, "mean_absolute_difference_as_percent_of_the_mean_size": 13.8, "mean_absolute_difference_in_changes_between_members_as_percent_of_their_mean_size": 8.6}, "optB88-vdW against rev-vdW-DF2": {"on_each_member's_sign": {"agree": 2, "disagree": 0}, "on_each_pair's_order": {"agree": 1, "disagree": 0}, "mean_difference": -0.365, "mean_absolute_difference_as_percent_of_the_mean_size": 43.7, "mean_absolute_difference_in_changes_between_members_as_percent_of_their_mean_size": 14.3}, "BEEF-vdW against rev-vdW-DF2": {"on_each_member's_sign": {"agree": 2, "disagree": 0}, "on_each_pair's_order": {"agree": 1, "disagree": 0}, "mean_difference": 0.33, "mean_absolute_difference_as_percent_of_the_mean_size": 39.5, "mean_absolute_difference_in_changes_between_members_as_percent_of_their_mean_size": 28.6}}}, {"quantity": "the change of work function, in eV", "methods_and_checks": ["Plane-wave PAW DFT in VASP 6.6.1, at 0 K with no vibrations. rev-vdW-DF2 relaxed the structures, and r²SCAN+rVV10, optB88-vdW and BEEF-vdW are single points on those. These calculations missed our marks against measured monolayers, as their changes of work function are off by 69 to 87%, mostly too negative, and their energies are unchecked. A second, harder search of 55 random layers found a packing over 0.1 eV lower for 3 of them, by up to 0.3 eV (16%). It moved their changes of work function, which depend strongly on the packing, by about 0.14 eV (12%) on average, and by up to 1.6 eV."], "members": [{"member": "O–H* + R–Si(OH)₃ → O–Si(OH)₂R* + H₂O", "rev-vdW-DF2": 0.21, "r²SCAN+rVV10": 0.26, "optB88-vdW": 0.22, "BEEF-vdW": 0.21}, {"member": "O–H* + R–SiMe₂(NMe₂) → O–SiMe₂R* + HNMe₂", "note": "This layer is overcrowded: in rev-vdW-DF2 that of 2.33 per nm², at -1.14 eV a molecule, is lower even per area.", "rev-vdW-DF2": -0.39, "r²SCAN+rVV10": -0.36, "optB88-vdW": -0.39, "BEEF-vdW": -0.38}], "agreement": {"margin": 0.3, "all methods": {"on_each_member's_sign": {"agree": 1, "disagree": 0, "too_close_to_tell": 1}, "on_each_pair's_order": {"agree": 1, "disagree": 0}}, "r²SCAN+rVV10 against rev-vdW-DF2": {"on_each_member's_sign": {"agree": 1, "disagree": 0, "too_close_to_tell": 1}, "on_each_pair's_order": {"agree": 1, "disagree": 0}, "mean_difference": 0.04, "mean_absolute_difference_as_percent_of_the_mean_size": null, "mean_absolute_difference_in_changes_between_members_as_percent_of_their_mean_size": 3.3}, "optB88-vdW against rev-vdW-DF2": {"on_each_member's_sign": {"agree": 1, "disagree": 0, "too_close_to_tell": 1}, "on_each_pair's_order": {"agree": 1, "disagree": 0}, "mean_difference": 0.005, "mean_absolute_difference_as_percent_of_the_mean_size": null, "mean_absolute_difference_in_changes_between_members_as_percent_of_their_mean_size": 1.7}, "BEEF-vdW against rev-vdW-DF2": {"on_each_member's_sign": {"agree": 1, "disagree": 0, "too_close_to_tell": 1}, "on_each_pair's_order": {"agree": 1, "disagree": 0}, "mean_difference": 0.005, "mean_absolute_difference_as_percent_of_the_mean_size": null, "mean_absolute_difference_in_changes_between_members_as_percent_of_their_mean_size": 1.7}}}]}